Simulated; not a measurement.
{"formula": "RaMg(CO3)2", "space_group": "R-3m", "property": "effective masses", "method": {"name": "r²SCAN without spin–orbit coupling or phonons, as the bare bands' conductivity masses, averaged over each edge's carriers at 300 K", "program": "The DFT code and BoltzTraP2 26.3.1", "known_error": "In our tests against HSE06 with spin–orbit coupling, r²SCAN's mean masses were 8% off for the electrons of 12 semiconductors and 13% off for the holes of nine, which were mostly too light."}, "notes": ["A carrier's mass is the harmonic mean over directions.", "The distance to the next band is the least at one k-point, among the states within 0.1 eV of the edge.", "Coordinates of k are in the reciprocal axes of the conventional cell.", "The remaining notes are on the crystal's structure and ground state.", "Nearly all the compounds of Ra from which the hull is built are copies of like elements' compounds, so a missing competing phase is likelier than usual.", "The gap in r²SCAN is typically 20 to 30% too narrow, by our tests."], "values": {"electron_mass_mₑ": 0.95, "electron_masses_by_direction_mₑ": {"in the ab plane": 0.9, "along c": 1.1}, "electron_density_of_states_mass_mₑ": 1.3, "effective_density_of_conduction_states_at_300_K_per_cm3": 3.7e+19, "conduction_bottom_at": "zone-boundary point k = (0, 0, 1.5)", "distance_to_the_next_conduction_band_eV": 0.01, "hole_mass_mₑ": 2.0, "hole_masses_by_direction_mₑ": {"in the ab plane": 1.4, "along c": 9.3}, "hole_density_of_states_mass_mₑ": 2.5, "effective_density_of_valence_states_at_300_K_per_cm3": 9.9e+19, "valence_top_at": "Γ", "distance_to_the_next_valence_band_eV": 0.14}, "structure": {"cell": {"a": 5.076, "c": 16.905}, "sites": [["Ra", "3a", 0, 0, 0], ["Mg", "3b", 0, 0, 0.5], ["C", "6c", 0, 0, 0.2382], ["O", "18h", 0.146, 0.854, 0.2404]], "relaxed_in": "r²SCAN", "starting_structure": "a guess, made by putting other elements into another crystal's structure, with its cell estimated from like compounds, by learned potentials and a fit to DFT's volumes"}, "ground_state": {"method": "r²SCAN", "program": "dft", "energy_above_hull_meV_per_atom": 0, "magnetic_order": "none"}, "notes_on_the_results": {"notes": ["The remaining notes are on the crystal's structure and ground state.", "The crystal's relaxation began in space group R-3c with 20 atoms in the primitive cell, and ended within 0.03 Å of the higher symmetry of space group R-3m."]}, "run_times": {"this_property": ["r²SCAN single point with band energies, 3 runs (10 atoms, 108 k-points): from 12 s (bands at 55 k-points) to 23 s (bands at 114 k-points) on 4 vCPUs (Intel Xeon), summing to 52 s.", "r²SCAN single point with band energies, 2 runs (10 atoms, 108 k-points, bands at 320 k-points): 7 to 17 s each on 16 vCPUs.", "BoltzTraP2, band interpolation and Boltzmann transport (10 atoms, 4 bands, 194 irreducible k-points): 6 s on 4 vCPUs (AMD EPYC).", "Together these used 10 vCPU-minutes."]}}